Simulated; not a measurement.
{"material": "amorphous Si₈₄Ta₁₆ oxynitride with 40% N", "family": "silicate, aluminate and oxynitride glasses", "design": {"Al": 0, "Mg": 0, "Sr": 0, "La": 0, "Y": 0, "Sc": 0, "Ta": 16, "Ti": 0, "nitrogen": 40}, "nominal_atomic_percent": {"Si": 30.73, "Ta": 5.85, "O": 38.05, "N": 25.37}, "method": "One small cell of this glass, which a learned potential quenched from the melt. r²SCAN in the DFT code relaxed the atoms without spin, in a cell whose volume the potential had set, and HSE06 was run on the result. A gap lies between a cell's highest filled and lowest empty levels at Γ, so tail and defect states count. The formation energy is from the elements' crystals and O₂ and N₂ molecules, with no correction. The quench is many orders of magnitude faster than any real melt's, and the glass has no hydrogen or pores, so a deposited film may be denser or lighter. This composition may crystallise, unmix or lose nitrogen when it is really melted.", "check_against_measurements": "None of these values has been checked against measurements.", "atoms_in_the_cell": {"N": 21, "O": 31, "Si": 25, "Ta": 5}, "shows_crystalline_order": false, "formation_energy_ev_per_atom": -2.041, "r2scan_gap_ev": 1.916, "hse06_gap_ev": 2.761, "relaxation": {"converged": true, "steps": 9, "energy_change_ev": -0.292, "largest_force_left_ev_per_angstrom": 0.033}, "structure_from_the_learned_potential": {"cubic_cell_side_angstrom": 10.269, "positions_angstrom": {"N": [[5.37, 8.576, 5.78], [6.404, 6.2, 7.496], [8.958, 7.564, 8.98], [1.104, 10.217, 4.375], [1.56, 7.787, 2.772], [9.463, 3.116, 8.444], [0.886, 6.212, 7.819], [9.365, 1.316, 2.891], [2.895, 0.846, 6.736], [0.249, 4.778, 5.395], [7.704, 3.856, 6.102], [6.547, 8.681, 2.963], [2.274, 4.968, 10.185], [1.08, 2.632, 0.291], [4.799, 8.158, 8.569], [3.837, 2.522, 9.864], [4.994, 3.285, 7.098], [4.226, 10.135, 3.885], [4.918, 5.356, 9.84], [5.547, 4.748, 4.225], [2.668, 5.169, 4.047]], "O": [[2.743, 1.524, 2.429], [0.954, 1.04, 8.536], [4.052, 7.45, 3.784], [1.782, 3.596, 7.974], [5.121, 9.864, 0.694], [4.002, 4.085, 1.914], [1.208, 7.337, 5.122], [9.811, 4.786, 0.238], [7.77, 6.222, 3.719], [9.58, 1.633, 5.678], [3.816, 2.772, 4.354], [0.802, 4.412, 2.452], [3.343, 8.028, 0.635], [6.747, 1.135, 2.11], [0.907, 7.56, 0.031], [7.753, 3.47, 3.139], [7.659, 9.47, 0.515], [1.2, 2.576, 4.287], [1.535, 9.896, 0.973], [6.509, 5.138, 1.73], [8.333, 2.589, 0.68], [6.771, 7.076, 0.009], [7.283, 8.772, 7.529], [7.44, 4.592, 9.548], [8.739, 7.467, 1.625], [1.166, 8.835, 7.936], [5.547, 0.412, 7.804], [3.517, 5.772, 7.762], [9.015, 6.885, 6.439], [9.28, 8.402, 3.937], [3.157, 10.173, 9.245]], "Si": [[0.617, 8.635, 3.981], [2.129, 5.181, 8.436], [2.004, 10.235, 7.904], [0.767, 2.608, 8.862], [8.727, 3.718, 9.895], [4.059, 4.182, 3.575], [8.094, 2.106, 2.246], [8.141, 7.945, 0.185], [6.465, 5.504, 0.193], [6.951, 4.875, 3.244], [1.81, 8.297, 1.153], [4.902, 6.415, 8.427], [0.021, 1.299, 4.195], [5.691, 9.086, 7.28], [0.262, 6.304, 6.192], [0.961, 4.279, 0.837], [0.399, 7.588, 8.771], [1.194, 4.228, 4.034], [2.569, 6.87, 3.852], [5.112, 8.723, 4.174], [3.829, 4.203, 0.264], [8.03, 7.725, 3.094], [7.875, 7.269, 7.589], [4.223, 8.978, 9.928], [6.505, 9.871, 1.637]], "Ta": [[2.46, 1.303, 0.689], [9.405, 3.347, 6.433], [6.019, 4.634, 6.229], [4.278, 1.815, 7.954], [2.974, 1.024, 4.46]]}}, "structure_relaxed_by_dft": {"cubic_cell_side_angstrom": 10.269, "positions_angstrom": {"N": [[5.437, 8.576, 5.77], [6.396, 6.161, 7.474], [8.976, 7.533, 8.992], [1.107, 10.227, 4.349], [1.582, 7.798, 2.766], [9.463, 3.124, 8.438], [0.893, 6.244, 7.798], [9.334, 1.291, 2.902], [2.946, 0.842, 6.759], [0.21, 4.796, 5.391], [7.714, 3.834, 6.103], [6.547, 8.67, 2.963], [2.251, 4.994, 10.175], [1.028, 2.69, 0.321], [4.801, 8.14, 8.554], [3.788, 2.528, 9.85], [5.008, 3.26, 7.095], [4.176, 10.079, 3.939], [4.903, 5.361, 9.838], [5.544, 4.764, 4.247], [2.661, 5.161, 4.053]], "O": [[2.74, 1.527, 2.354], [1.065, 1.072, 8.649], [4.073, 7.411, 3.81], [1.738, 3.628, 7.936], [5.162, 9.818, 0.693], [3.986, 4.116, 1.902], [1.206, 7.358, 5.113], [9.778, 4.821, 0.22], [7.771, 6.211, 3.743], [9.609, 1.654, 5.7], [3.837, 2.751, 4.286], [0.751, 4.479, 2.458], [3.354, 8.027, 0.628], [6.739, 1.123, 2.097], [0.924, 7.539, 0.036], [7.726, 3.469, 3.138], [7.697, 9.454, 0.527], [1.172, 2.613, 4.274], [1.496, 9.882, 0.966], [6.506, 5.181, 1.73], [8.338, 2.6, 0.702], [6.781, 7.075, 10.238], [7.297, 8.759, 7.587], [7.409, 4.574, 9.548], [8.728, 7.427, 1.629], [1.176, 8.879, 7.975], [5.564, 0.377, 7.853], [3.512, 5.761, 7.738], [9.005, 6.896, 6.433], [9.282, 8.397, 3.926], [3.2, 10.175, 9.276]], "Si": [[0.612, 8.642, 3.958], [2.12, 5.195, 8.423], [2.058, 10.246, 7.941], [0.773, 2.642, 8.879], [8.71, 3.717, 9.896], [4.066, 4.178, 3.566], [8.074, 2.097, 2.257], [8.151, 7.93, 0.192], [6.452, 5.508, 0.19], [6.942, 4.88, 3.243], [1.833, 8.313, 1.136], [4.896, 6.405, 8.42], [0.014, 1.307, 4.186], [5.718, 9.072, 7.277], [0.252, 6.319, 6.177], [0.918, 4.338, 0.851], [0.407, 7.61, 8.779], [1.169, 4.245, 4.033], [2.581, 6.862, 3.842], [5.144, 8.69, 4.18], [3.807, 4.201, 0.252], [8.024, 7.704, 3.095], [7.871, 7.26, 7.605], [4.253, 8.965, 9.925], [6.534, 9.857, 1.631]], "Ta": [[2.385, 1.312, 0.638], [9.42, 3.344, 6.442], [6.026, 4.583, 6.229], [4.303, 1.778, 7.963], [2.966, 1.01, 4.421]]}}, "run_times": ["a learned potential's quench at 7 K/ps in LAMMPS, 4 melts to a run, 4 runs (399 to 402 atoms): 4,352 to 4,976 s each on 4 vCPUs (AMD EPYC).", "a learned potential's quench of 6 small cells in LAMMPS (82 atoms): 302 s on 4 vCPUs (AMD EPYC).", "r²SCAN relaxation, 6 runs (79 to 82 atoms): 30 to 70 s each on 16 vCPUs (AMD EPYC).", "r²SCAN single point, 6 runs (79 to 82 atoms): 8 to 11 s each on 16 vCPUs (AMD EPYC).", "HSE06 single point, 6 runs (79 to 82 atoms): 18 to 29 s each on 16 vCPUs (AMD EPYC)."]}